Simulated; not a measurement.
{"material": "Fd-3m MgAl₂O₄(100) on I-4 ZnAl₂Se₄(100)", "family": "junctions of semiconductors and insulators", "design": {"substrate": "ZnAl2Se4", "film": "MgAl2O4", "fit": 1}, "method": "One abrupt interface between two stoichiometric slabs in vacuum, at 0 K, with the film strained to the substrate. Indices are on the axes of each space group's standard setting. Each crystal was relaxed beforehand in r²SCAN+rVV10 in VASP. The learned potential PET-MAD ranked its faces and endings, and with D3 chose the arrangement, and but for magnetic metals and some other magnets set the film's thinning and inner displacements and each slab's far face, which DFT holds as they are. r²SCAN+rVV10 in our DFT code (PAW, 480 eV, dipole correction) relaxed up to 6 Å on each side of the interface, and the same atoms of each slab alone, for up to three pairs of endings. The values are those of the pair with the highest work of separation less the cost of its two cuts, which is the potential's less what the bare slabs gain in DFT. That pair's bare film is then compared, by its shape, with a table, made once beforehand, of the substrates that this library's calculations relaxed for the same cut of its face. Here the most like of them lies clearly above the lowest in a cell that tiles this one, of those with no more paired anions. So the film is also started from that lowest slab, strained to fit, and relaxed and run in the same way as the search's. It ends 0.77 J/m² lower, so the work of separation, the film's bare levels and the dipole are that film's. The field that carries the film's band edges to the interface in the joined cell is still fitted with the search's own film. Band edges are those of the unstrained bulk crystals in HSE06, plus any spin–orbit shift, lined up by the atoms' potentials in each slab's middle, and followed to the interface along any field there. The spin–orbit shifts of ZnAl₂Se₄ are from r²SCAN in VASP.", "check_against_measurements": {"summary": "The valence offsets were compared with published measurements on 103 pairs, whatever face was measured, and the conduction offsets on 40, many of them derived from measured gaps. They were 0.91 and 0.93 eV off (root mean square). Half of the valence offsets were within 0.38 eV, but 19 missed by over 1 eV, and the worst by 3.9 eV. Sorted afterwards, those with a face that is said to be made neutral by a partly filled plane, or with a warning of a field, did no better than predicting no change, and those with a gap of over 6 eV were about 1.2 eV off. The work and the dipole are unchecked. About a fifth of the library was added after this comparison: most of its magnets, ordered alloys and semimetals, every crystal of over 24 atoms, and those with Pr, Nd or a noble gas.", "properties": {"valence offset": {"bar": "missed, with a mean error in a change of 0.92 eV, against a bar of 0.35 and 1.76 for predicting no change", "least_change_taken_as_resolved": "0.95 eV"}, "conduction offset": {"bar": "missed, with a mean error in a change of 0.70 eV, against a bar of 0.35 and 1.42 for predicting no change", "least_change_taken_as_resolved": "0.95 eV"}}}, "known_limit": "Our DFT code often warns that a k-mesh, which is shifted off Γ, lacks the crystal's symmetry. For 107 bulk crystals with that warning, the HSE06 gaps were within 0.1 eV of VASP's. Its effect on the slabs is untested.", "warnings": ["Nothing tests how far the two crystals would react in time, or whether this interface could be grown. Other faces, endings or oxygen contents can give very different values."], "caution": "Some of these results are doubtful; see the notes after them.", "substrate": {"formula": "ZnAl2Se4", "space_group": "I-4", "lattice_lengths_A": [5.543, 5.543, 10.852], "face": "(100)", "cells_in_the_ending": 1, "outer_planes_before_relaxing": "Se₂, ZnAl₂ at 1.5 Å, Se₄ at 2.8 Å (the cut goes through a plane of Se₄, and leaves it partly filled, with Se₂)", "on_the_relaxed_bare_face": "each element's outermost atom lies at a depth of 0.0 Å for Se, 1.3 Å for Al and 1.8 Å for Zn", "hse06_gap_eV": 3.23, "r2scan_rvv10_gap_without_spin_orbit_coupling_eV": 2.89, "spin_orbit_coupling_included": true, "bare_ionisation_energy_eV": 7.28, "bare_electron_affinity_eV": 4.05}, "film": {"formula": "MgAl2O4", "space_group": "Fd-3m", "lattice_lengths_A": [8.062, 8.062, 8.062], "face": "(100)", "cells_in_the_ending": 1, "outer_planes_before_relaxing": "AlO₂, Mg at 1.1 Å, Al₂O₄ at 2.1 Å (the cut goes through a plane of Al₂O₄, and leaves it partly filled, with AlO₂)", "on_the_relaxed_bare_face": "each element's outermost atom lies at a depth of 0.0 Å for O, 1.0 Å for Al and 1.2 Å for Mg", "note": "The lattice lengths are the unstrained crystal's, and the bare levels the strained film's.", "hse06_gap_eV": 7.27, "r2scan_rvv10_gap_without_spin_orbit_coupling_eV": 6.22, "spin_orbit_coupling_included": false, "bare_ionisation_energy_eV": 9.14, "bare_electron_affinity_eV": 1.87}, "fit": "2 cells of MgAl₂O₄(100) on 1 of ZnAl₂Se₄(100), with [011] along [010], in 60.2 Å² and 175 atoms; the film is strained by −2.8% and −4.8% in the plane and +4.1% along its normal", "values": {"valence_offset_eV": -2.72, "conduction_offset_eV": 1.32, "work_of_separation_J_per_m2": 0.98, "shortest_distance_across_A": 1.77, "interface_dipole_eV": -0.86, "alignment": "straddling (type I), with the lower conduction edge in ZnAl₂Se₄ and the higher valence edge in ZnAl₂Se₄"}, "standard_errors": {}, "definitions": {"valence_offset_eV": "The film's valence edge less the substrate's.", "conduction_offset_eV": "The film's conduction edge less the substrate's.", "work_of_separation_J_per_m2": "The energy to part the interface into two relaxed slabs, with the film still strained.", "shortest_distance_across_A": "The shortest distance between an atom of the substrate and one of the film.", "interface_dipole_eV": "How far joining raises the film's levels against the substrate's, from where a common vacuum level puts them."}, "search": ["the learned potential PET-MAD, with D3's dispersion, relaxed 32 placings, and has a work of separation of 1.78 J/m² for this one, against its own bare slabs", "ZnAl₂Se₄ ends, before relaxing and in one cell of its face, in Se₂, ZnAl₂ at 1.5 Å, Se₄ at 2.8 Å (the cut goes through a plane of Se₄, and leaves it partly filled, with Se₂)", "MgAl₂O₄ ends, before relaxing and in one cell of its face, in AlO₂, Mg at 1.1 Å, Al₂O₄ at 2.1 Å (the cut goes through a plane of Al₂O₄, and leaves it partly filled, with AlO₂)"], "other_endings": [], "bonding": "shortest distance across 1.77 Å (O–Al, the film's atom first); contacts within 1.17 times their covalent radii and 0.7 Å of both atoms' shortest: O–Al 3.3 per nm² at 1.77–1.79 Å, O–Zn 1.7 per nm² at 1.92 Å, Al–Se 3.3 per nm² at 2.35–2.38 Å, Mg–Se 1.7 per nm² at 2.67 Å", "structure": {"cell_A": [[5.543, 0.0, 0.0], [0.0, 10.852, 0.0], [0.0, 0.0, 53.76]], "symbols": "Se Se Zn Al Al Se Se Se Se Zn Al Al Se Se Se Se Zn Al Al Se Se Se Se Zn Al Al Se Se Se Se Zn Al Al Se Se Se Se Zn Al Al Se Se Se Se Zn Al Al Se Se O Al O Mg O O Al Al O O Mg O O Al Al O O Mg O O Al Al O O Mg O O Al Al O O Mg O O Al Al O O Mg O O Al Al O O Mg O O Al Al O O Mg O O Al Al O O Mg O Al O O Al O Mg O O Al Al O O Mg O O Al Al O O Mg O O Al Al O O Mg O O Al Al O O Mg O O Al Al O O Mg O O Al Al O O Mg O O Al Al O O Mg O O Al Al O O Mg O Al O", "substrate_atoms": 49, "positions_from_the_learned_potential_A": [[1.46, 1.28, 7.2], [4.11, 4.14, 7.31], [0.35, 0.46, 9.03], [5.17, 4.98, 9.13], [2.74, 2.65, 8.54], [4.13, 6.88, 10.09], [1.45, 9.42, 10.14], [1.42, 3.95, 10.21], [4.1, 1.47, 10.24], [2.76, 5.45, 11.59], [2.79, 10.84, 11.56], [0.01, 8.15, 11.57], [1.37, 1.41, 12.89], [4.23, 3.99, 12.94], [4.08, 9.42, 12.97], [1.4, 6.86, 13.03], [0.0, 0.0, 14.34], [5.54, 5.43, 14.34], [2.77, 2.71, 14.34], [4.14, 6.86, 15.65], [1.46, 9.42, 15.71], [1.31, 3.99, 15.74], [4.17, 1.43, 15.8], [2.77, 5.43, 17.11], [2.77, 0.0, 17.11], [0.0, 8.14, 17.11], [1.37, 1.43, 18.42], [4.23, 3.99, 18.48], [4.08, 9.42, 18.52], [1.4, 6.86, 18.57], [0.0, 0.0, 19.88], [0.0, 5.43, 19.88], [2.77, 2.71, 19.88], [4.09, 6.84, 21.19], [1.43, 9.33, 21.19], [1.33, 4.03, 21.29], [4.2, 1.43, 21.32], [2.68, 5.51, 22.77], [2.83, 10.74, 22.52], [5.51, 8.07, 22.64], [1.39, 1.4, 23.63], [4.25, 4.28, 24.18], [4.12, 9.42, 24.07], [1.25, 6.89, 24.21], [0.24, 10.84, 25.23], [5.46, 5.66, 26.05], [2.84, 2.62, 25.03], [1.21, 3.42, 26.55], [4.14, 1.31, 26.58], [2.83, 7.76, 46.56], [4.15, 8.42, 45.86], [0.15, 9.13, 45.94], [1.43, 7.67, 45.32], [4.18, 5.9, 44.27], [4.0, 8.9, 44.13], [0.03, 4.68, 44.23], [2.78, 4.82, 43.86], [1.43, 8.93, 43.79], [1.38, 6.0, 44.13], [4.1, 7.35, 42.98], [2.61, 4.86, 42.04], [0.09, 4.81, 42.12], [1.3, 6.16, 41.9], [1.33, 8.86, 41.93], [0.04, 7.5, 41.77], [2.6, 7.5, 41.76], [4.15, 4.78, 40.89], [1.32, 8.75, 39.99], [1.32, 6.25, 39.99], [2.71, 7.5, 39.83], [5.48, 7.5, 39.83], [4.1, 6.25, 39.67], [4.1, 8.75, 39.67], [1.32, 4.79, 38.76], [5.37, 7.5, 37.89], [2.82, 7.5, 37.89], [4.1, 8.86, 37.73], [4.1, 6.14, 37.73], [2.82, 4.79, 37.57], [5.37, 4.79, 37.57], [1.32, 7.5, 36.7], [4.1, 6.04, 35.79], [4.09, 8.96, 35.79], [5.48, 4.79, 35.64], [2.71, 4.79, 35.63], [1.32, 8.96, 35.48], [1.32, 6.04, 35.48], [4.1, 7.5, 34.57], [2.6, 4.79, 33.7], [0.05, 4.79, 33.7], [1.32, 6.14, 33.54], [1.32, 8.86, 33.54], [0.05, 7.5, 33.38], [2.6, 7.5, 33.38], [4.1, 4.84, 32.51], [1.35, 8.74, 31.58], [1.35, 6.23, 31.58], [2.74, 7.47, 31.39], [5.51, 7.5, 31.39], [4.16, 6.26, 31.24], [4.11, 8.75, 31.23], [1.35, 4.78, 30.32], [5.45, 7.57, 29.35], [2.85, 7.43, 29.51], [4.09, 8.83, 29.2], [4.26, 6.14, 29.23], [2.87, 4.78, 29.09], [5.33, 4.71, 29.28], [1.54, 7.87, 28.12], [3.44, 8.69, 27.45], [2.52, 5.19, 27.37], [1.23, 6.32, 27.08], [2.83, 2.33, 46.56], [4.15, 3.0, 45.86], [0.15, 3.7, 45.94], [1.43, 2.24, 45.32], [4.18, 0.48, 44.27], [4.0, 3.47, 44.13], [0.03, 10.11, 44.23], [2.78, 10.25, 43.86], [1.43, 3.5, 43.79], [1.38, 0.57, 44.13], [4.1, 1.92, 42.98], [2.61, 10.28, 42.04], [0.09, 10.23, 42.12], [1.3, 0.73, 41.9], [1.33, 3.44, 41.93], [0.04, 2.08, 41.77], [2.6, 2.07, 41.76], [4.15, 10.21, 40.89], [1.32, 3.33, 39.99], [1.32, 0.82, 39.99], [2.71, 2.07, 39.83], [5.48, 2.07, 39.83], [4.1, 0.82, 39.67], [4.1, 3.33, 39.67], [1.32, 10.21, 38.76], [5.37, 2.07, 37.89], [2.82, 2.07, 37.89], [4.1, 3.43, 37.73], [4.1, 0.72, 37.73], [2.82, 10.21, 37.57], [5.37, 10.21, 37.57], [1.32, 2.07, 36.7], [4.1, 0.61, 35.79], [4.09, 3.54, 35.79], [5.48, 10.21, 35.64], [2.71, 10.21, 35.63], [1.32, 3.54, 35.48], [1.32, 0.61, 35.48], [4.1, 2.07, 34.57], [2.6, 10.21, 33.7], [0.05, 10.21, 33.7], [1.32, 0.72, 33.54], [1.32, 3.43, 33.54], [0.05, 2.07, 33.38], [2.6, 2.07, 33.38], [4.09, 10.15, 32.51], [1.31, 3.34, 31.61], [1.3, 0.81, 31.6], [2.66, 2.09, 31.48], [5.47, 2.08, 31.49], [4.05, 0.84, 31.38], [4.06, 3.32, 31.36], [1.2, 10.19, 30.38], [5.34, 2.04, 29.54], [2.79, 2.13, 29.5], [4.12, 3.46, 29.53], [4.03, 0.73, 29.56], [2.67, 10.45, 29.09], [5.2, 10.28, 29.21], [1.19, 1.37, 28.28], [4.11, 5.87, 27.17], [2.86, 10.26, 27.19], [1.24, 10.64, 26.84]], "relaxed_positions_A": [[1.46, 1.28, 7.2], [4.11, 4.14, 7.31], [0.35, 0.46, 9.03], [5.17, 4.98, 9.13], [2.74, 2.65, 8.54], [4.13, 6.88, 10.09], [1.45, 9.42, 10.14], [1.42, 3.95, 10.21], [4.1, 1.47, 10.24], [2.76, 5.45, 11.59], [2.79, 10.84, 11.56], [0.01, 8.15, 11.57], [1.37, 1.41, 12.89], [4.23, 3.99, 12.94], [4.08, 9.42, 12.97], [1.4, 6.86, 13.03], [0.0, 0.0, 14.34], [5.54, 5.43, 14.34], [2.77, 2.71, 14.34], [4.14, 6.86, 15.65], [1.46, 9.42, 15.71], [1.31, 3.99, 15.74], [4.17, 1.43, 15.8], [2.77, 5.43, 17.11], [2.77, 0.0, 17.11], [0.0, 8.14, 17.11], [1.37, 1.43, 18.42], [4.23, 3.99, 18.48], [4.08, 9.42, 18.52], [1.4, 6.86, 18.57], [0.0, 0.0, 19.88], [0.0, 5.43, 19.88], [2.77, 2.71, 19.88], [4.08, 6.85, 21.18], [1.44, 9.32, 21.19], [1.33, 4.02, 21.3], [4.21, 1.43, 21.32], [2.69, 5.51, 22.75], [2.82, 10.74, 22.52], [5.51, 8.07, 22.63], [1.38, 1.4, 23.63], [4.25, 4.29, 24.19], [4.12, 9.42, 24.06], [1.24, 6.89, 24.21], [0.23, 10.84, 25.23], [5.46, 5.68, 26.07], [2.83, 2.63, 25.02], [1.2, 3.43, 26.55], [4.13, 1.33, 26.58], [2.83, 7.75, 46.58], [4.15, 8.42, 45.89], [0.15, 9.12, 45.96], [1.43, 7.66, 45.34], [4.18, 5.9, 44.29], [4.0, 8.89, 44.15], [0.03, 4.67, 44.25], [2.78, 4.81, 43.88], [1.43, 8.92, 43.81], [1.38, 5.99, 44.15], [4.1, 7.34, 43.0], [2.61, 4.85, 42.06], [0.09, 4.8, 42.14], [1.3, 6.15, 41.92], [1.33, 8.86, 41.95], [0.04, 7.5, 41.8], [2.6, 7.49, 41.79], [4.15, 4.77, 40.92], [1.32, 8.75, 40.01], [1.32, 6.24, 40.01], [2.71, 7.49, 39.85], [5.48, 7.49, 39.85], [4.1, 6.24, 39.7], [4.1, 8.75, 39.7], [1.32, 4.78, 38.79], [5.37, 7.49, 37.91], [2.82, 7.49, 37.91], [4.1, 8.85, 37.75], [4.1, 6.14, 37.76], [2.82, 4.78, 37.6], [5.37, 4.78, 37.6], [1.32, 7.49, 36.72], [4.1, 6.03, 35.81], [4.09, 8.96, 35.81], [5.48, 4.78, 35.66], [2.71, 4.78, 35.66], [1.32, 8.96, 35.5], [1.32, 6.03, 35.5], [4.1, 7.49, 34.59], [2.6, 4.78, 33.72], [0.05, 4.78, 33.72], [1.32, 6.14, 33.56], [1.32, 8.85, 33.56], [0.05, 7.49, 33.4], [2.6, 7.49, 33.4], [4.1, 4.84, 32.53], [1.34, 8.74, 31.6], [1.35, 6.23, 31.6], [2.74, 7.47, 31.4], [5.51, 7.5, 31.4], [4.16, 6.25, 31.25], [4.11, 8.75, 31.24], [1.35, 4.77, 30.33], [5.45, 7.56, 29.37], [2.84, 7.43, 29.51], [4.09, 8.83, 29.2], [4.26, 6.13, 29.22], [2.87, 4.77, 29.1], [5.33, 4.71, 29.29], [1.54, 7.89, 28.12], [3.47, 8.7, 27.45], [2.51, 5.19, 27.38], [1.23, 6.32, 27.09], [2.83, 2.33, 46.58], [4.15, 2.99, 45.89], [0.15, 3.7, 45.96], [1.43, 2.23, 45.34], [4.18, 0.47, 44.29], [4.0, 3.47, 44.15], [0.03, 10.1, 44.25], [2.78, 10.24, 43.88], [1.43, 3.49, 43.81], [1.38, 0.57, 44.15], [4.1, 1.91, 43.0], [2.61, 10.28, 42.06], [0.09, 10.23, 42.14], [1.3, 0.73, 41.92], [1.33, 3.43, 41.95], [0.04, 2.07, 41.8], [2.6, 2.07, 41.79], [4.15, 10.2, 40.92], [1.32, 3.32, 40.01], [1.32, 0.82, 40.01], [2.71, 2.07, 39.85], [5.48, 2.07, 39.85], [4.1, 0.82, 39.7], [4.1, 3.32, 39.7], [1.32, 10.21, 38.79], [5.37, 2.07, 37.91], [2.82, 2.07, 37.91], [4.1, 3.42, 37.75], [4.1, 0.71, 37.76], [2.82, 10.21, 37.6], [5.37, 10.21, 37.6], [1.32, 2.07, 36.72], [4.1, 0.61, 35.81], [4.09, 3.53, 35.81], [5.48, 10.21, 35.66], [2.71, 10.21, 35.66], [1.32, 3.53, 35.5], [1.32, 0.61, 35.5], [4.1, 2.07, 34.59], [2.6, 10.21, 33.72], [0.05, 10.21, 33.72], [1.32, 0.71, 33.56], [1.32, 3.42, 33.56], [0.05, 2.07, 33.4], [2.6, 2.07, 33.4], [4.09, 10.15, 32.53], [1.3, 3.34, 31.63], [1.3, 0.81, 31.62], [2.66, 2.08, 31.49], [5.47, 2.08, 31.51], [4.05, 0.83, 31.39], [4.06, 3.32, 31.37], [1.21, 10.18, 30.38], [5.34, 2.04, 29.55], [2.79, 2.11, 29.51], [4.12, 3.45, 29.54], [4.04, 0.72, 29.57], [2.68, 10.43, 29.1], [5.21, 10.28, 29.22], [1.18, 1.38, 28.28], [4.1, 5.88, 27.19], [2.87, 10.25, 27.19], [1.24, 10.63, 26.85]], "largest_force_eV_per_A": 0.044}, "notes_on_the_results": {"warnings": ["ZnAl₂Se₄'s bare levels, and so the dipole, are those of its partly filled plane, and may be far from a real surface's. So may the line-up, where the crystals hardly bond.", "MgAl₂O₄'s bare levels, and so the dipole, are those of its partly filled plane, and may be far from a real surface's. So may the line-up, where the crystals hardly bond.", "The joined cell has rearranged, moving an atom of O in MgAl₂O₄ by 2.4 Å, and another search could end elsewhere.", "Alone, the slab of MgAl₂O₄ has rearranged, moving an atom of O by 2.6 Å. Its bare levels are that slab's, and the work is measured against it.", "The joined cell is the search's own, and wasn't started again from the lower bare film, so it may not be the lowest. A lower one would have a higher work, and could have another line-up and dipole.", "The comparison with measurements had each search's own bare slabs and joined cell, so it doesn't test a work that is found this way."]}, "run_times": ["structure search with the learned potential PET-MAD and D3 (175 atoms): 553 s on 16 vCPUs (AMD EPYC).", "r²SCAN+rVV10 potentials and edges of a bulk crystal in our DFT code, 2 runs (7 to 14 atoms): 4 to 7 s each on 16 vCPUs (AMD EPYC).", "HSE06 band edges of a bulk crystal in our DFT code, 2 runs (7 to 14 atoms): 11 to 12 s each on 16 vCPUs (AMD EPYC, Intel Xeon).", "r²SCAN+rVV10 relaxation of a slab in our DFT code, 3 runs (49 to 175 atoms): 32 to 1,160 s each on 16 vCPUs (AMD EPYC).", "r²SCAN+rVV10 single point of a slab in our DFT code, 3 runs (49 to 175 atoms): 20 to 242 s each on 16 vCPUs (AMD EPYC).", "r²SCAN+rVV10 relaxation of the film that starts from the table's slab in our DFT code (126 atoms): 335 s on 16 vCPUs (Intel Xeon).", "r²SCAN+rVV10 single point of the film that starts from the table's slab in our DFT code (126 atoms): 43 s on 16 vCPUs (Intel Xeon).", "HSE06 band edges of ZnAl₂Se₄, at listed points and over the zone, in our DFT code (7 atoms): 13 s on 16 vCPUs (AMD EPYC).", "HSE06 band edges of MgAl₂O₄, at listed points and over the zone, in our DFT code (14 atoms): 17 s on 16 vCPUs (AMD EPYC)."]}